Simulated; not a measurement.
{"property": "wetting of a surface by a metal: the energies of its first pseudomorphic layers", "metal": "Zn", "substrate": "Rh(111)", "series": ["Whole layers on Rh(111), by the metal", "Whole layers of Zn, by the substrate"], "slab": "The slab was cut from the bulk crystal, and its lowest 2 atoms are held. Its cell has 8 atoms.", "method": "Plane-wave PAW DFT, with a dipole correction, a 18×18 k-mesh and 0.15 eV of Gaussian smearing, from which the energies are extrapolated to none. r²SCAN+rVV10 (cutoff 450 eV) chose the structures. PBEsol (420 eV), rev-vdW-DF2 (420 eV) and RPBE (420 eV) relaxed those again wherever they give a value, with no wider search. Each of these has its own lattice constant. In the DFT code each final energy had a search for lower electronic states with collinear spins, which doesn't try every magnetic order. There is no spin–orbit, zero-point or thermal term, and no vibrations were calculated. The free atom is in each method's lowest state, which needn't be the real atom's.", "search": "Each layer has one atom in the face's smallest cell. It was relaxed from each deep hollow of the best stack so far. Each method then relaxed the best again from a shifted start with no symmetry, while the other places may be saddles. The buried layer began as the first, with its atom and the substrate's top one swapped. The face's smallest cell allows nothing with a longer period, such as a slightly denser or looser layer, a dislocation, a ripple, or an alloy or antiferromagnetic order within a layer, any of which could lie lower. The clean face is unreconstructed too, which favours wetting where the real one reconstructs.", "definitions": "A layer's energy is the best stack's with it less the best without it, for each atom, over the unstrained bulk metal. If the first is negative, a whole layer is lower than large islands on this bare surface, so the metal wets it in equilibrium. If it's positive, this pseudomorphic layer alone doesn't wet.", "known_errors": "This method missed our own mark against measurements. In r²SCAN+rVV10 the first layer's sign gave the observed growth in 29 of 35 pairs, and wrongly said 'wets' in 1 and 'does not wet' in 5, while guessing that metals alone are wetted gets 29. Most of the latter misses are cobalt's. Real growth needn't be in equilibrium, and no nitride or carbide was among those pairs. On twelve of their own faces, metals' layers, which should be zero, were within 0.04 eV of it (about 1% of their cohesive energies). The smallest cell can hold a layer that isn't stable. Growing a stack layer by layer can miss a lower one. ", "doubts": ["Some of these results are doubtful; see the notes after them."], "layers'_energies_over_the_bulk_metal_eV": {"layer 1": {"r²SCAN+rVV10": -0.89, "PBEsol": -0.85, "rev-vdW-DF2": -0.84, "RPBE": -0.75}, "layer 2": {"r²SCAN+rVV10": -0.11, "PBEsol": -0.1, "rev-vdW-DF2": -0.1, "RPBE": -0.1}, "layer 3": {"r²SCAN+rVV10": -0.04, "PBEsol": -0.04, "rev-vdW-DF2": -0.03, "RPBE": -0.03}}, "agreement_on_the_sign": {"layer 1": "all 4 methods agree", "layer 2": "all 4 methods agree", "layer 3": "too close to tell, as a value is within 0.04 eV of zero"}, "first_layer's_change_of_the_surface_energy_J_per_m2": {"r²SCAN+rVV10": -2.29, "PBEsol": -2.2, "rev-vdW-DF2": -2.14, "RPBE": -1.86}, "first_layer's_binding_against_free_atoms_eV": {"r²SCAN+rVV10": 2.57, "PBEsol": 2.43, "rev-vdW-DF2": 1.94, "RPBE": 1.49}, "first_layer_buried_under_the_substrate's_top_layer_over_lying_on_it_eV": {"r²SCAN+rVV10": 0.22, "PBEsol": 0.27, "rev-vdW-DF2": 0.27, "RPBE": 0.18}, "free_atom's_unpaired_electrons": {"r²SCAN+rVV10": 0.0, "PBEsol": 0.0, "rev-vdW-DF2": 0.0, "RPBE": 0.0}, "bulk_metal_cohesive_energy_eV": {"r²SCAN+rVV10": 1.69, "PBEsol": 1.58, "rev-vdW-DF2": 1.1, "RPBE": 0.74}, "in_r²SCAN+rVV10": {"surface_cell_ang": [[2.679, 0.0], [1.339, 2.32]], "bulk_metal": "hcp, with a = 2.594 Å and c = 4.880 Å", "principal_strains_of_the_layers_percent": {"against its own hcp (0001)": [3.2, 3.2]}, "clean_slab": {"work_function_eV": 5.24}, "with 1 layer": {"neighbours_beneath_from_the_first_layer_up": ["3 Rh at 2.62 Å, and straight above Rh at a depth of 6.48 Å"], "top_layer's_other_places_over_this_one_eV": {"3 Rh at 2.62 Å, and straight above Rh at a depth of 4.31 Å": 0.01}, "bader_charges_from_the_first_layer_up_e": [0.17], "Hirshfeld_moments_from_the_first_layer_up_muB": [0.0], "work_function_eV": 4.62, "atoms_ang": ["Rh 1.339 0.773 2.000", "Rh 2.679 1.547 4.187", "Rh 0.000 0.000 6.351", "Rh 1.339 0.773 8.549", "Rh 2.679 1.547 10.737", "Rh 0.000 0.000 12.926", "Rh 1.340 0.774 15.097", "Rh 2.679 1.547 17.295", "Zn 4.018 2.320 19.407"]}, "with 2 layers": {"neighbours_beneath_from_the_first_layer_up": ["3 Rh at 2.61 Å, and straight above Rh at a depth of 6.47 Å", "2 Zn at 2.78 Å and 1 Zn at 2.79 Å, and straight above Rh at a depth of 4.41 Å"], "top_layer's_other_places_over_this_one_eV": {"3 Zn at 2.81 Å, and straight above Rh at a depth of 6.64 Å": 0.04}, "bader_charges_from_the_first_layer_up_e": [0.16, 0.01], "Hirshfeld_moments_from_the_first_layer_up_muB": [0.0, 0.0], "work_function_eV": 4.53, "atoms_ang": ["Rh 1.339 0.773 2.000", "Rh 2.679 1.547 4.187", "Rh 0.000 0.000 6.352", "Rh 1.340 0.774 8.550", "Rh 2.679 1.547 10.738", "Rh 0.001 0.001 12.924", "Rh 1.340 0.774 15.103", "Rh 2.680 1.547 17.295", "Zn 4.019 2.321 19.393", "Zn 6.694 3.867 21.709"]}, "with 3 layers": {"neighbours_beneath_from_the_first_layer_up": ["3 Rh at 2.60 Å, and straight above Rh at a depth of 6.46 Å", "3 Zn at 2.73 Å, and straight above Rh at a depth of 4.34 Å", "3 Zn at 2.81 Å, and straight above Zn at a depth of 4.59 Å"], "top_layer's_other_places_over_this_one_eV": {"3 Zn at 2.83 Å, and straight above Rh at a depth of 8.91 Å": 0.03}, "bader_charges_from_the_first_layer_up_e": [0.18, -0.03, 0.02], "Hirshfeld_moments_from_the_first_layer_up_muB": [0.0, 0.0, 0.0], "work_function_eV": 4.4, "atoms_ang": ["Rh 1.339 0.773 2.000", "Rh 2.679 1.547 4.187", "Rh 0.000 0.000 6.353", "Rh 1.339 0.773 8.551", "Rh 2.678 1.547 10.739", "Rh 0.000 0.000 12.925", "Rh 1.340 0.774 15.106", "Rh 2.679 1.547 17.296", "Zn 4.019 2.320 19.386", "Zn 6.697 3.867 21.635", "Zn 8.037 4.641 23.979"]}, "with the buried layer": {"top_atoms_ang": ["Rh 0.000 0.000 12.926", "Rh 1.339 0.773 15.110", "Zn 2.679 1.547 17.238", "Rh 4.018 2.320 19.297"]}}, "notes_on_the_results": {"doubts": ["The clean slab is magnetic in r²SCAN+rVV10, which may be an artefact, and the energies there include whatever of that magnetism the metal quenches."]}, "run_times": ["r²SCAN+rVV10 relaxation of a bulk metal in the DFT code, 2 runs (1 to 2 atoms): 9 to 10 s each on 8 vCPUs (AMD EPYC).", "r²SCAN+rVV10 relaxation of a clean slab (8 atoms): 145 s on 16 vCPUs (AMD EPYC).", "r²SCAN+rVV10 relaxation of whole layers, with the search for lower states, in the DFT code, 8 runs (9 to 11 atoms): 348 to 858 s each on 8 vCPUs (AMD EPYC).", "r²SCAN+rVV10 relaxation of whole layers from a shifted start, with no symmetry, in the DFT code, 4 runs (9 to 11 atoms): 141 to 157 s each on 8 vCPUs (AMD EPYC).", "PBEsol relaxation of a bulk metal in the DFT code, 2 runs (1 to 2 atoms): 8 s each on 8 vCPUs (AMD EPYC).", "PBEsol relaxation of a clean slab (8 atoms): 5 s on 16 vCPUs (AMD EPYC).", "PBEsol relaxation of whole layers, with the search for lower states, in the DFT code, 4 runs (9 to 11 atoms): 88 to 157 s each on 8 vCPUs (AMD EPYC).", "PBEsol relaxation of whole layers from a shifted start, with no symmetry, in the DFT code, 4 runs (9 to 11 atoms): 33 to 65 s each on 8 vCPUs (AMD EPYC).", "rev-vdW-DF2 relaxation of a bulk metal in the DFT code, 2 runs (1 to 2 atoms): 8 to 12 s each on 8 vCPUs (AMD EPYC).", "rev-vdW-DF2 relaxation of a clean slab (8 atoms): 6 s on 16 vCPUs (AMD EPYC).", "rev-vdW-DF2 relaxation of whole layers, with the search for lower states, in the DFT code, 4 runs (9 to 11 atoms): 110 to 219 s each on 8 vCPUs (AMD EPYC).", "rev-vdW-DF2 relaxation of whole layers from a shifted start, with no symmetry, in the DFT code, 4 runs (9 to 11 atoms): 35 to 51 s each on 8 vCPUs (AMD EPYC).", "RPBE relaxation of a bulk metal in the DFT code, 2 runs (1 to 2 atoms): 8 s each on 8 vCPUs (AMD EPYC).", "RPBE relaxation of a clean slab (8 atoms): 5 s on 16 vCPUs (AMD EPYC).", "RPBE relaxation of whole layers, with the search for lower states, in the DFT code, 4 runs (9 to 11 atoms): 115 to 243 s each on 8 vCPUs (AMD EPYC).", "RPBE relaxation of whole layers from a shifted start, with no symmetry, in the DFT code, 4 runs (9 to 11 atoms): 35 to 49 s each on 8 vCPUs (AMD EPYC).", "r²SCAN+rVV10 single point of a clean slab, with the search for lower states, in the DFT code (8 atoms): 157 s on 16 vCPUs (AMD EPYC).", "r²SCAN+rVV10 states of a free atom in the DFT code (1 atoms): 23 s on 8 vCPUs (AMD EPYC).", "PBEsol single point of a clean slab, with the search for lower states, in the DFT code (8 atoms): 37 s on 16 vCPUs (AMD EPYC).", "PBEsol states of a free atom in the DFT code (1 atoms): 11 s on 8 vCPUs (AMD EPYC).", "rev-vdW-DF2 single point of a clean slab, with the search for lower states, in the DFT code (8 atoms): 48 s on 16 vCPUs (AMD EPYC).", "rev-vdW-DF2 states of a free atom in the DFT code (1 atoms): 14 s on 8 vCPUs (AMD EPYC).", "RPBE single point of a clean slab, with the search for lower states, in the DFT code (8 atoms): 50 s on 16 vCPUs (AMD EPYC).", "RPBE states of a free atom in the DFT code (1 atoms): 7 s on 8 vCPUs (AMD EPYC)."]}